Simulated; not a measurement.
{"formula": "FrTaB2O6", "space_group": "Pmn2_1", "property": "elastic stiffness", "method": {"name": "r²SCAN, from the stresses under strains of about 1% with the atoms relaxed, at 0 K", "program": "dft", "known_error": "In our tests of r²SCAN on semiconductors and insulators without moments, the bulk modulus was typically 6% from the measured one (167 crystals), and the shear modulus 4%, mostly too high (57)."}, "notes": ["The constants are the independent ones, in Voigt's notation, with x along a and y in the plane of a and b.", "The first three moduli are a polycrystal's, as Hill's means of Reuss's and Voigt's bounds, and they give the sound speeds and the Debye temperature. The hydrostatic bulk modulus is a single crystal's, in the limit of zero pressure. The minimum conductivity is Cahill's estimate of what vibrations alone would carry in the same solid fully disordered, at high temperature, and isn't the crystal's.", "An elastically stable crystal can still have unstable vibrations.", "The values leave out spin–orbit coupling.", "The remaining notes are on the crystal's structure and ground state.", "Nearly all the compounds of Fr from which the hull is built are copies of like elements' compounds, so a missing competing phase is likelier than usual.", "In a wide-gap oxide of Ti, V, Nb, Ta, Mo or W, the gap in r²SCAN is typically 0 to 15% below the measured edge of absorption, by our tests."], "caution": "Some of these results are doubtful; see the notes after them.", "structure": {"cell": {"a": 7.639, "b": 3.927, "c": 9.856}, "sites": [["Fr", "2a", 0, 0.0078, 0], ["Ta", "2a", 0, 0.4591, 0.3842], ["B", "4b", 0.162, 0.5028, 0.6736], ["O", "2a", 0, 0.5103, 0.7395], ["O", "2a", 0, 0.9822, 0.3807], ["O", "4b", 0.1737, 0.484, 0.5368], ["O", "4b", 0.1922, 0.4841, 0.2515]], "relaxed_in": "r²SCAN", "starting_structure": "a guess, made by putting other elements into another crystal's structure, with its cell estimated from like compounds, by learned potentials and a fit to DFT's volumes"}, "values": {"bulk_modulus_GPa": 106, "shear_modulus_GPa": 34.2, "young_modulus_GPa": 92.6, "poisson_ratio": 0.35, "elastically_stable": true, "elastic_constants_GPa": {"C11": 236, "C12": 59.7, "C13": 119, "C22": 114, "C23": 53.4, "C33": 231, "C44": 8.1, "C55": 99.0, "C66": 14.4}, "density_g_per_cm3": 5.86, "hydrostatic_bulk_modulus_GPa": 95.4, "bulk_modulus_bounds_GPa": [95.4, 116], "shear_modulus_bounds_GPa": [20.8, 47.6], "universal_anisotropy_index": 6.7, "bulk_over_shear_modulus": 3.1, "young_moduli_along_x_y_z_GPa": [165, 96.2, 165], "linear_compressibilities_along_x_y_z_per_TPa": [1.47, 7.07, 1.94], "longitudinal_sound_speed_km_per_s": 5.08, "transverse_sound_speed_km_per_s": 2.42, "mean_sound_speed_km_per_s": 2.72, "debye_temperature_K": 330, "minimum_lattice_thermal_conductivity_W_per_m_K": 0.92}, "ground_state": {"method": "r²SCAN", "program": "dft", "energy_above_hull_meV_per_atom": 0, "magnetic_order": "none"}, "notes_on_the_results": {"notes": ["The crystal is so anisotropic that its polycrystal's shear modulus, and what follows from that, is only a rough guide."]}, "run_times": {"this_property": ["r²SCAN relaxation in a fixed cell for the elastic constants, 7 runs (20 atoms, 72 k-points): from 41 s (3 steps) to 7.3 min (12 steps) on 16 vCPUs, summing to 19 min."]}}